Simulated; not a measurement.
{"material": "F-43m InAs(110) on Cmme Pb₂OClF(001)", "family": "junctions of semiconductors and insulators", "design": {"substrate": "Pb2OClF", "film": "InAs", "fit": 1}, "method": "One abrupt interface between two stoichiometric slabs in vacuum, at 0 K, with the film strained to the substrate. Indices are on the axes of each space group's standard setting. Each crystal was relaxed beforehand in r²SCAN+rVV10 in VASP. The learned potential PET-MAD ranked its faces and endings, and with D3 chose the arrangement, and but for magnetic metals and some other magnets set the film's thinning and inner displacements and each slab's far face, which DFT holds as they are. r²SCAN+rVV10 in our DFT code (PAW, 480 eV, dipole correction) relaxed up to 6 Å on each side of the interface, and the same atoms of each slab alone, for up to three pairs of endings. The values are those of the pair with the highest work of separation less the cost of its two cuts, which is the potential's less what the bare slabs gain in DFT. Band edges are those of the unstrained bulk crystals in HSE06, plus any spin–orbit shift from r²SCAN in VASP, lined up by the atoms' potentials in each slab's middle, and followed to the interface along any field there.", "check_against_measurements": {"summary": "The valence offsets were compared with published measurements on 103 pairs, whatever face was measured, and the conduction offsets on 40, many of them derived from measured gaps. They were 0.91 and 0.93 eV off (root mean square). Half of the valence offsets were within 0.38 eV, but 19 missed by over 1 eV, and the worst by 3.9 eV. Sorted afterwards, those with a face that is said to be made neutral by a partly filled plane, or with a warning of a field, did no better than predicting no change, and those with a gap of over 6 eV were about 1.2 eV off. The work and the dipole are unchecked. About a fifth of the library was added after this comparison: most of its magnets, ordered alloys and semimetals, every crystal of over 24 atoms, and those with Pr, Nd or a noble gas.", "properties": {"valence offset": {"bar": "missed, with a mean error in a change of 0.92 eV, against a bar of 0.35 and 1.76 for predicting no change", "least_change_taken_as_resolved": "0.95 eV"}, "conduction offset": {"bar": "missed, with a mean error in a change of 0.70 eV, against a bar of 0.35 and 1.42 for predicting no change", "least_change_taken_as_resolved": "0.95 eV"}}}, "known_limit": "Our DFT code often warns that a k-mesh, which is shifted off Γ, lacks the crystal's symmetry. For 107 bulk crystals with that warning, the HSE06 gaps were within 0.1 eV of VASP's. Its effect on the slabs is untested.", "warnings": ["Nothing tests how far the two crystals would react in time, or whether this interface could be grown. Other faces, endings or oxygen contents can give very different values."], "caution": "Some of these results are doubtful; see the notes after them.", "substrate": {"formula": "Pb2OClF", "space_group": "Cmme", "lattice_lengths_A": [5.727, 12.467, 5.735], "face": "(001)", "cells_in_the_ending": 1, "outer_planes_before_relaxing": "F, Pb₂Cl at 1.6 Å, O₂ at 2.9 Å (the cut goes through a plane of F₂, and leaves it partly filled, with F)", "on_the_relaxed_bare_face": "each element's outermost atom lies at a depth of 0.0 Å for F, 1.4 Å for Pb, 1.5 Å for Cl and 2.6 Å for O", "hse06_gap_eV": 3.34, "r2scan_rvv10_gap_without_spin_orbit_coupling_eV": 2.87, "spin_orbit_coupling_included": true, "bare_ionisation_energy_eV": 7.16, "bare_electron_affinity_eV": 3.82}, "film": {"formula": "InAs", "space_group": "F-43m", "lattice_lengths_A": [6.088, 6.088, 6.088], "face": "(110)", "cells_in_the_ending": 1, "outer_planes_before_relaxing": "InAs, InAs at 2.2 Å", "on_the_relaxed_bare_face": "each element's outermost atom lies at a depth of 0.0 Å for As and 0.7 Å for In", "note": "The lattice lengths are the unstrained crystal's, and the bare levels the strained film's.", "hse06_gap_eV": 0.29, "r2scan_rvv10_gap_without_spin_orbit_coupling_eV": 0.12, "spin_orbit_coupling_included": true, "bare_ionisation_energy_eV": 5.16, "bare_electron_affinity_eV": 4.87}, "fit": "4 cells of InAs(110) on 3 of Pb₂OClF(001), with [1-11] along [310], in 107.1 Å² and 208 atoms; the film is strained by +2.4% and −0.2% in the plane and −1.0% along its normal", "values": {"valence_offset_eV": 2.5, "conduction_offset_eV": -0.55, "work_of_separation_J_per_m2": 0.51, "shortest_distance_across_A": 2.22, "interface_dipole_eV": 0.5, "alignment": "straddling (type I), with the lower conduction edge in InAs and the higher valence edge in InAs"}, "standard_errors": {}, "definitions": {"valence_offset_eV": "The film's valence edge less the substrate's.", "conduction_offset_eV": "The film's conduction edge less the substrate's.", "work_of_separation_J_per_m2": "The energy to part the interface into two relaxed slabs, with the film still strained.", "shortest_distance_across_A": "The shortest distance between an atom of the substrate and one of the film.", "interface_dipole_eV": "How far joining raises the film's levels against the substrate's, from where a common vacuum level puts them."}, "search": ["the learned potential PET-MAD, with D3's dispersion, relaxed 32 placings, and has a work of separation of 0.48 J/m² for this one", "Pb₂OClF ends, before relaxing and in one cell of its face, in F, Pb₂Cl at 1.6 Å, O₂ at 2.9 Å (the cut goes through a plane of F₂, and leaves it partly filled, with F)", "InAs ends, before relaxing and in one cell of its face, in InAs, InAs at 2.2 Å"], "other_endings": [], "bonding": "shortest distance across 2.22 Å (In–F, the film's atom first); contacts within 1.17 times their covalent radii and 0.7 Å of both atoms' shortest: In–F 2.8 per nm² at 2.22–2.28 Å", "structure": {"cell_A": [[8.59, 6.234, 0.0], [-8.59, 6.234, 0.0], [0.0, 0.0, 60.48]], "symbols": "F Cl Pb Pb O O Pb Pb Cl F F Cl Pb Pb O O Pb Pb Cl F F Cl Pb Pb O O Pb Pb Cl F F Cl Pb Pb O O Pb Pb Cl F F Cl Pb Pb O O Pb Pb Cl F F Cl Pb Pb O O Pb Pb Cl F F Cl Pb Pb O O Pb Pb Cl F F Cl Pb Pb O O Pb Pb Cl F F Cl Pb Pb O O Pb Pb Cl F F Cl Pb Pb O O Pb Pb Cl F F Cl Pb Pb O O Pb Pb Cl F F Cl Pb Pb O O Pb Pb Cl F In As In As In As In As In As In As In As In As In As In As In As In As In As In As In As In As In As In As In As In As In As In As In As In As In As In As In As In As In As In As In As In As In As In As In As In As In As In As In As In As In As In As In As In As", "substrate_atoms": 120, "positions_from_the_learned_potential_A": [[-1.4, 6.22, 7.28], [2.86, 9.35, 8.8], [-0.12, 7.52, 8.68], [0.13, 11.18, 8.68], [-1.43, 6.24, 10.03], [1.43, 6.23, 9.87], [-5.68, 4.93, 11.24], [2.81, 7.54, 11.24], [0.01, 9.36, 11.22], [-1.43, 6.23, 12.86], [1.43, 6.23, 12.86], [2.86, 9.35, 14.45], [0.0, 7.54, 14.46], [-0.0, 11.16, 14.46], [-1.43, 6.23, 15.73], [1.43, 6.23, 15.73], [-5.73, 4.93, 17.0], [2.86, 7.54, 17.0], [0.0, 9.35, 17.01], [-1.43, 6.23, 18.6], [1.43, 6.23, 18.6], [2.86, 9.35, 20.19], [0.0, 7.54, 20.19], [-0.0, 11.16, 20.19], [-1.43, 6.23, 21.47], [1.43, 6.23, 21.47], [-5.73, 4.93, 22.74], [2.86, 7.54, 22.74], [0.0, 9.35, 22.74], [-1.43, 6.23, 24.33], [1.43, 6.23, 24.33], [2.82, 9.39, 26.01], [0.01, 7.49, 25.97], [0.01, 11.19, 26.01], [-1.42, 6.2, 27.33], [1.41, 6.14, 27.26], [-5.59, 5.01, 28.61], [2.8, 7.54, 28.5], [0.04, 9.44, 28.33], [0.54, 6.64, 30.02], [-7.13, 6.22, 7.28], [-2.86, 9.35, 8.8], [-5.85, 7.52, 8.68], [2.99, 4.95, 8.68], [-7.16, 6.24, 10.03], [-4.3, 6.23, 9.87], [5.78, 4.93, 11.24], [-2.91, 7.54, 11.24], [2.87, 3.13, 11.22], [-7.16, 6.23, 12.86], [-4.29, 6.23, 12.86], [-2.86, 9.35, 14.45], [-5.73, 7.54, 14.46], [2.86, 4.93, 14.46], [-7.16, 6.23, 15.73], [-4.29, 6.23, 15.73], [5.73, 4.93, 17.0], [-2.86, 7.54, 17.0], [2.86, 3.12, 17.01], [-7.16, 6.23, 18.6], [-4.29, 6.23, 18.6], [-2.86, 9.35, 20.19], [-5.73, 7.54, 20.19], [2.86, 4.93, 20.19], [-7.16, 6.23, 21.47], [-4.29, 6.23, 21.47], [5.73, 4.93, 22.74], [-2.86, 7.54, 22.74], [2.86, 3.12, 22.74], [-7.16, 6.23, 24.33], [-4.29, 6.23, 24.33], [-2.81, 9.4, 25.95], [-5.72, 7.53, 25.9], [2.87, 4.91, 25.92], [-7.14, 6.31, 27.32], [-4.27, 6.27, 27.2], [5.62, 5.0, 28.58], [-2.87, 7.64, 28.43], [2.99, 3.14, 28.26], [-4.24, 6.43, 30.08], [4.33, 6.22, 7.28], [0.0, 3.12, 8.8], [5.61, 7.52, 8.68], [-2.74, 4.95, 8.68], [4.3, 6.24, 10.03], [7.16, 6.23, 9.87], [0.05, 4.93, 11.24], [-0.05, 1.3, 11.24], [-2.86, 3.13, 11.22], [4.29, 6.23, 12.86], [7.16, 6.23, 12.86], [0.0, 3.12, 14.45], [5.73, 7.54, 14.46], [-2.86, 4.93, 14.46], [4.29, 6.23, 15.73], [7.16, 6.23, 15.73], [-0.0, 4.93, 17.0], [0.0, 1.3, 17.0], [-2.86, 3.12, 17.01], [4.29, 6.23, 18.6], [7.16, 6.23, 18.6], [0.0, 3.12, 20.19], [5.73, 7.54, 20.19], [-2.86, 4.93, 20.19], [4.29, 6.23, 21.47], [7.16, 6.23, 21.47], [-0.0, 4.93, 22.74], [0.0, 1.3, 22.74], [-2.86, 3.12, 22.74], [4.29, 6.23, 24.33], [7.16, 6.23, 24.33], [-0.03, 2.99, 26.08], [5.68, 7.52, 25.93], [-2.87, 4.94, 25.95], [4.26, 6.23, 27.21], [7.13, 6.3, 27.34], [0.01, 4.95, 28.59], [0.0, 1.39, 28.4], [-3.07, 3.17, 28.31], [4.51, 6.5, 30.07], [4.52, 7.81, 52.47], [2.38, 9.11, 53.2], [2.38, 10.48, 50.93], [-4.06, 5.8, 50.81], [4.52, 7.4, 48.68], [2.37, 8.96, 48.73], [2.37, 10.49, 46.58], [-4.08, 5.81, 46.58], [0.22, 1.14, 44.45], [2.37, 8.93, 44.45], [2.37, 10.49, 42.32], [0.22, 12.04, 42.32], [4.51, 7.38, 40.19], [2.37, 8.93, 40.19], [2.37, 10.49, 38.06], [-4.08, 5.81, 38.06], [4.53, 7.38, 35.94], [2.38, 8.92, 35.94], [2.42, 10.45, 33.78], [-4.05, 5.78, 33.86], [4.58, 7.69, 31.98], [2.45, 9.16, 31.5], [0.23, 1.57, 52.47], [-1.92, 2.87, 53.2], [-1.92, 4.25, 50.93], [0.23, 5.8, 50.81], [0.22, 1.16, 48.68], [-1.92, 2.72, 48.73], [-1.93, 4.26, 46.58], [0.22, 5.81, 46.58], [-4.08, 7.38, 44.45], [-1.93, 2.69, 44.45], [-1.93, 4.26, 42.32], [-4.08, 5.81, 42.32], [0.22, 1.14, 40.19], [-1.93, 2.69, 40.19], [-1.93, 4.26, 38.06], [0.22, 5.81, 38.06], [0.22, 1.16, 35.97], [-1.92, 2.72, 35.91], [-1.87, 4.27, 33.74], [0.24, 5.87, 33.76], [0.24, 1.51, 32.34], [-1.82, 2.84, 31.52], [0.23, 7.81, 52.47], [-1.92, 9.11, 53.2], [-1.92, 10.48, 50.93], [0.23, 12.03, 50.81], [0.22, 7.4, 48.68], [-1.92, 8.96, 48.73], [-1.93, 10.49, 46.58], [0.22, 12.04, 46.58], [4.51, 7.38, 44.45], [-1.93, 8.93, 44.45], [-1.93, 10.49, 42.32], [4.51, 5.81, 42.32], [0.22, 7.38, 40.19], [-1.93, 8.93, 40.19], [-1.93, 10.49, 38.06], [0.22, 12.04, 38.06], [0.22, 7.38, 35.93], [-1.93, 8.94, 35.93], [-1.98, 10.42, 33.73], [0.21, 11.92, 33.91], [0.26, 7.76, 31.9], [-1.99, 9.06, 31.47], [-4.07, 7.81, 52.47], [2.38, 2.87, 53.2], [2.38, 4.25, 50.93], [4.53, 5.8, 50.81], [-4.07, 7.4, 48.68], [2.37, 2.72, 48.73], [2.37, 4.26, 46.58], [4.51, 5.81, 46.58], [0.22, 7.38, 44.45], [2.37, 2.69, 44.45], [2.37, 4.26, 42.32], [0.22, 5.81, 42.32], [-4.08, 7.38, 40.19], [2.37, 2.69, 40.19], [2.37, 4.26, 38.06], [4.51, 5.81, 38.06], [-4.08, 7.4, 35.95], [2.37, 2.72, 35.92], [2.36, 4.28, 33.75], [4.52, 5.81, 33.8], [-4.14, 7.62, 32.01], [2.31, 2.82, 31.55]], "relaxed_positions_A": [[-1.4, 6.22, 7.28], [2.86, 9.35, 8.8], [-0.12, 7.52, 8.68], [0.13, 11.18, 8.68], [-1.43, 6.24, 10.03], [1.43, 6.23, 9.87], [-5.68, 4.93, 11.24], [2.81, 7.54, 11.24], [0.01, 9.36, 11.22], [-1.43, 6.23, 12.86], [1.43, 6.23, 12.86], [2.86, 9.35, 14.45], [0.0, 7.54, 14.46], [0.0, 11.16, 14.46], [-1.43, 6.23, 15.73], [1.43, 6.23, 15.73], [-5.73, 4.93, 17.0], [2.86, 7.54, 17.0], [0.0, 9.35, 17.01], [-1.43, 6.23, 18.6], [1.43, 6.23, 18.6], [2.86, 9.35, 20.19], [0.0, 7.54, 20.19], [0.0, 11.16, 20.19], [-1.43, 6.23, 21.47], [1.43, 6.23, 21.47], [-5.73, 4.93, 22.74], [2.86, 7.54, 22.74], [0.0, 9.35, 22.74], [-1.43, 6.23, 24.33], [1.43, 6.23, 24.33], [2.82, 9.39, 25.99], [0.01, 7.49, 25.99], [0.01, 11.19, 26.02], [-1.42, 6.2, 27.33], [1.41, 6.14, 27.25], [-5.58, 5.01, 28.6], [2.79, 7.55, 28.51], [0.04, 9.44, 28.33], [0.57, 6.65, 29.99], [-7.13, 6.22, 7.28], [-2.86, 9.35, 8.8], [-5.85, 7.52, 8.68], [2.99, 4.95, 8.68], [-7.16, 6.24, 10.03], [-4.3, 6.23, 9.87], [5.78, 4.93, 11.24], [-2.91, 7.54, 11.24], [2.87, 3.13, 11.22], [-7.16, 6.23, 12.86], [-4.29, 6.23, 12.86], [-2.86, 9.35, 14.45], [-5.73, 7.54, 14.46], [2.86, 4.93, 14.46], [-7.16, 6.23, 15.73], [-4.29, 6.23, 15.73], [5.73, 4.93, 17.0], [-2.86, 7.54, 17.0], [2.86, 3.12, 17.01], [-7.16, 6.23, 18.6], [-4.29, 6.23, 18.6], [-2.86, 9.35, 20.19], [-5.73, 7.54, 20.19], [2.86, 4.93, 20.19], [-7.16, 6.23, 21.47], [-4.29, 6.23, 21.47], [5.73, 4.93, 22.74], [-2.86, 7.54, 22.74], [2.86, 3.12, 22.74], [-7.16, 6.23, 24.33], [-4.29, 6.23, 24.33], [-2.82, 9.39, 25.93], [-5.71, 7.53, 25.9], [2.87, 4.91, 25.92], [-7.14, 6.3, 27.31], [-4.27, 6.27, 27.19], [5.61, 5.01, 28.57], [-2.86, 7.64, 28.42], [2.99, 3.14, 28.25], [-4.23, 6.43, 30.06], [4.33, 6.22, 7.28], [0.0, 3.12, 8.8], [5.61, 7.52, 8.68], [-2.74, 4.95, 8.68], [4.3, 6.24, 10.03], [7.16, 6.23, 9.87], [0.05, 4.93, 11.24], [-0.05, 1.3, 11.24], [-2.86, 3.13, 11.22], [4.29, 6.23, 12.86], [7.16, 6.23, 12.86], [0.0, 3.12, 14.45], [5.73, 7.54, 14.46], [-2.86, 4.93, 14.46], [4.29, 6.23, 15.73], [7.16, 6.23, 15.73], [0.0, 4.93, 17.0], [0.0, 1.3, 17.0], [-2.86, 3.12, 17.01], [4.29, 6.23, 18.6], [7.16, 6.23, 18.6], [0.0, 3.12, 20.19], [5.73, 7.54, 20.19], [-2.86, 4.93, 20.19], [4.29, 6.23, 21.47], [7.16, 6.23, 21.47], [0.0, 4.93, 22.74], [0.0, 1.3, 22.74], [-2.86, 3.12, 22.74], [4.29, 6.23, 24.33], [7.16, 6.23, 24.33], [-0.02, 2.99, 26.05], [5.68, 7.52, 25.94], [-2.86, 4.94, 25.96], [4.26, 6.22, 27.2], [7.13, 6.3, 27.34], [0.02, 4.94, 28.59], [0.01, 1.39, 28.4], [-3.07, 3.16, 28.3], [4.49, 6.5, 30.05], [4.53, 7.8, 52.46], [2.38, 9.09, 53.2], [2.39, 10.47, 50.92], [-4.06, 5.78, 50.81], [4.53, 7.38, 48.68], [2.38, 8.94, 48.73], [2.38, 10.48, 46.58], [-4.07, 5.8, 46.58], [0.23, 1.13, 44.45], [2.38, 8.92, 44.45], [2.38, 10.48, 42.32], [0.23, 12.03, 42.32], [4.52, 7.36, 40.19], [2.38, 8.92, 40.19], [2.38, 10.48, 38.06], [-4.07, 5.8, 38.06], [4.54, 7.37, 35.94], [2.38, 8.91, 35.93], [2.42, 10.46, 33.77], [-4.05, 5.79, 33.84], [4.57, 7.69, 31.97], [2.44, 9.17, 31.48], [0.23, 1.56, 52.46], [-1.91, 2.86, 53.2], [-1.91, 4.24, 50.92], [0.24, 5.78, 50.81], [0.23, 1.15, 48.68], [-1.91, 2.71, 48.73], [-1.92, 4.25, 46.58], [0.23, 5.8, 46.58], [-4.07, 7.36, 44.45], [-1.92, 2.68, 44.45], [-1.92, 4.25, 42.32], [-4.07, 5.8, 42.32], [0.23, 1.13, 40.19], [-1.92, 2.68, 40.19], [-1.92, 4.25, 38.06], [0.23, 5.8, 38.06], [0.22, 1.15, 35.97], [-1.92, 2.71, 35.9], [-1.88, 4.26, 33.72], [0.24, 5.86, 33.75], [0.23, 1.52, 32.33], [-1.84, 2.84, 31.48], [0.23, 7.8, 52.46], [-1.91, 9.09, 53.2], [-1.91, 10.47, 50.92], [0.24, 12.02, 50.81], [0.23, 7.38, 48.68], [-1.91, 8.94, 48.73], [-1.92, 10.48, 46.58], [0.23, 12.03, 46.58], [4.52, 7.36, 44.45], [-1.92, 8.92, 44.45], [-1.92, 10.48, 42.32], [4.52, 5.8, 42.32], [0.23, 7.36, 40.19], [-1.92, 8.92, 40.19], [-1.92, 10.48, 38.06], [0.23, 12.03, 38.06], [0.22, 7.37, 35.93], [-1.92, 8.93, 35.92], [-1.98, 10.42, 33.72], [0.21, 11.93, 33.89], [0.26, 7.75, 31.89], [-1.99, 9.07, 31.44], [-4.06, 7.8, 52.46], [2.38, 2.86, 53.2], [2.39, 4.24, 50.92], [4.53, 5.78, 50.81], [-4.06, 7.38, 48.68], [2.38, 2.71, 48.73], [2.38, 4.25, 46.58], [4.52, 5.8, 46.58], [0.23, 7.36, 44.45], [2.38, 2.68, 44.45], [2.38, 4.25, 42.32], [0.23, 5.8, 42.32], [-4.07, 7.36, 40.19], [2.38, 2.68, 40.19], [2.38, 4.25, 38.06], [4.52, 5.8, 38.06], [-4.07, 7.38, 35.95], [2.37, 2.71, 35.91], [2.35, 4.27, 33.74], [4.52, 5.8, 33.79], [-4.14, 7.63, 32.0], [2.3, 2.84, 31.51]], "largest_force_eV_per_A": 0.055}, "notes_on_the_results": {"warnings": ["Pb₂OClF's bare levels, and so the dipole, are those of its partly filled plane, and may be far from a real surface's. So may the line-up, where the crystals hardly bond.", "r²SCAN all but closes InAs's gap, so its edges are less sure.", "The joined cell has rearranged, moving an atom of F in Pb₂OClF by 2.7 Å, and another search could end elsewhere."]}, "run_times": ["structure search with the learned potential PET-MAD and D3 (208 atoms): 529 s on 16 vCPUs (AMD EPYC).", "r²SCAN+rVV10 potentials and edges of a bulk crystal in our DFT code, 2 runs (2 to 10 atoms): 4 to 8 s each on 16 vCPUs (AMD EPYC).", "HSE06 band edges of a bulk crystal in our DFT code, 2 runs (2 to 10 atoms): 6 to 8 s each on 16 vCPUs (AMD EPYC).", "r²SCAN+rVV10 relaxation of a slab in our DFT code, 3 runs (88 to 208 atoms): 127 to 529 s each on 16 vCPUs (AMD EPYC, Intel Xeon).", "r²SCAN+rVV10 single point of a slab in our DFT code, 3 runs (88 to 208 atoms): 68 to 300 s each on 16 vCPUs (AMD EPYC, Intel Xeon)."]}